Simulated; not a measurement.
{"material": "C2/c Y₂SiO₅(20-1) on I4₁/a BaAu₂O₄(112)", "family": "junctions of semiconductors and insulators", "design": {"substrate": "BaAu2O4", "film": "Y2SiO5", "fit": 1}, "method": "One abrupt interface between two stoichiometric slabs in vacuum, at 0 K, with the film strained to the substrate. Indices are on the axes of each space group's standard setting. Each crystal was relaxed beforehand in r²SCAN+rVV10 in VASP. The learned potential PET-MAD ranked its faces and endings, and with D3 chose the arrangement, and but for magnetic metals and some other magnets set the film's thinning and inner displacements and each slab's far face, which DFT holds as they are. r²SCAN+rVV10 in our DFT code (PAW, 480 eV, dipole correction) relaxed up to 6 Å on each side of the interface, and the same atoms of each slab alone, for up to three pairs of endings. The values are those of the pair with the highest work of separation less the cost of its two cuts, which is the potential's less what the bare slabs gain in DFT. Band edges are those of the unstrained bulk crystals in HSE06, plus any spin–orbit shift from r²SCAN in VASP, lined up by the atoms' potentials in each slab's middle, and followed to the interface along any field there.", "check_against_measurements": {"summary": "The valence offsets were compared with published measurements on 103 pairs, whatever face was measured, and the conduction offsets on 40, many of them derived from measured gaps. They were 0.91 and 0.93 eV off (root mean square). Half of the valence offsets were within 0.38 eV, but 19 missed by over 1 eV, and the worst by 3.9 eV. Sorted afterwards, those with a face that is said to be made neutral by a partly filled plane, or with a warning of a field, did no better than predicting no change, and those with a gap of over 6 eV were about 1.2 eV off. The work and the dipole are unchecked. About a fifth of the library was added after this comparison: most of its magnets, ordered alloys and semimetals, every crystal of over 24 atoms, and those with Pr, Nd or a noble gas.", "properties": {"valence offset": {"bar": "missed, with a mean error in a change of 0.92 eV, against a bar of 0.35 and 1.76 for predicting no change", "least_change_taken_as_resolved": "0.95 eV"}, "conduction offset": {"bar": "missed, with a mean error in a change of 0.70 eV, against a bar of 0.35 and 1.42 for predicting no change", "least_change_taken_as_resolved": "0.95 eV"}}}, "known_limit": "Our DFT code often warns that a k-mesh, which is shifted off Γ, lacks the crystal's symmetry. For 107 bulk crystals with that warning, the HSE06 gaps were within 0.1 eV of VASP's. Its effect on the slabs is untested.", "warnings": ["Only those faces of Y₂SiO₅ that have small cells were tried, so it may have one of lower energy.", "Nothing tests how far the two crystals would react in time, or whether this interface could be grown. Other faces, endings or oxygen contents can give very different values."], "caution": "Some of these results are doubtful; see the notes after them.", "substrate": {"formula": "BaAu2O4", "space_group": "I4_1/a", "lattice_lengths_A": [6.426, 6.426, 10.284], "face": "(112)", "cells_in_the_ending": 1, "outer_planes_before_relaxing": "AuO, O at 0.6 Å, O at 1.0 Å, Ba₂Au₂O₂ at 1.7 Å (the cut goes through a plane of Au₂O₂, and leaves it partly filled, with AuO)", "on_the_relaxed_bare_face": "each element's outermost atom lies at a depth of 0.0 Å for O, 0.5 Å for Au and 1.6 Å for Ba", "hse06_gap_eV": 3.01, "r2scan_rvv10_gap_without_spin_orbit_coupling_eV": 1.83, "spin_orbit_coupling_included": true, "bare_ionisation_energy_eV": 6.89, "bare_electron_affinity_eV": 3.88}, "film": {"formula": "Y2SiO5", "space_group": "C2/c", "lattice_lengths_A": [14.412, 6.704, 10.377], "face": "(20-1)", "cells_in_the_ending": 1, "outer_planes_before_relaxing": "O, YO at 1.0 Å, YSiO₂ at 1.5 Å, O at 1.6 Å", "on_the_relaxed_bare_face": "each element's outermost atom lies at a depth of 0.0 Å for O, 0.9 Å for Y and 1.1 Å for Si", "note": "The lattice lengths are the unstrained crystal's, and the bare levels the strained film's.", "hse06_gap_eV": 6.56, "r2scan_rvv10_gap_without_spin_orbit_coupling_eV": 5.42, "spin_orbit_coupling_included": true, "bare_ionisation_energy_eV": 7.43, "bare_electron_affinity_eV": 0.87}, "fit": "2 cells of Y₂SiO₅(20-1) on 2 of BaAu₂O₄(112), with [010] along [11-1], in 124.7 Å² and 360 atoms; the film is strained by +2.4% and +1.7% in the plane and −1.2% along its normal", "values": {"valence_offset_eV": -0.84, "conduction_offset_eV": 2.72, "work_of_separation_J_per_m2": 1.45, "shortest_distance_across_A": 1.99, "interface_dipole_eV": -0.29, "alignment": "straddling (type I), with the lower conduction edge in BaAu₂O₄ and the higher valence edge in BaAu₂O₄"}, "standard_errors": {}, "definitions": {"valence_offset_eV": "The film's valence edge less the substrate's.", "conduction_offset_eV": "The film's conduction edge less the substrate's.", "work_of_separation_J_per_m2": "The energy to part the interface into two relaxed slabs, with the film still strained.", "shortest_distance_across_A": "The shortest distance between an atom of the substrate and one of the film.", "interface_dipole_eV": "How far joining raises the film's levels against the substrate's, from where a common vacuum level puts them."}, "search": ["the learned potential PET-MAD, with D3's dispersion, relaxed 32 placings, and has a work of separation of 1.63 J/m² for this one", "BaAu₂O₄ ends, before relaxing and in one cell of its face, in AuO, O at 0.6 Å, O at 1.0 Å, Ba₂Au₂O₂ at 1.7 Å (the cut goes through a plane of Au₂O₂, and leaves it partly filled, with AuO)", "Y₂SiO₅ ends, before relaxing and in one cell of its face, in O, YO at 1.0 Å, YSiO₂ at 1.5 Å, O at 1.6 Å"], "other_endings": [], "bonding": "shortest distance across 1.99 Å (O–Au, the film's atom first); contacts within 1.17 times their covalent radii and 0.7 Å of both atoms' shortest: O–Au 1.6 per nm² at 1.99–2.00 Å, Y–O 5.6 per nm² at 2.25–2.53 Å, O–Ba 4.0 per nm² at 2.45–3.08 Å", "structure": {"cell_A": [[6.862, 0.0, 0.0], [0.0, 18.175, 0.0], [0.0, 0.0, 56.0]], "symbols": "Au O O O O Ba Ba Au Au O O O O Au Au O O O O Ba Ba Au Au O O O O Au Au O O O O Ba Ba Au Au O O O O Au Au O O O O Ba Ba Au Au O O O O Au Au O O O O Ba Ba Au Au O O O O Au Au O O O O Ba Ba Au Au O O O O Au Au O O O O Ba Ba Au Au O O O O Au Au O O O O Ba Ba Au Au O O O O Au Au O O O O Ba Ba Au Au O O O O Au Au O O O O Ba Ba Au Au O O O O Au Au O O O O Ba Ba Au Au O O O O Au Au O O O O Ba Ba Au Au O O O O Au O O Y O Si Y O O O O Y Si O Y O O O O Y O Si Y O O O O Y Si O Y O O O O Y O Si Y O O O O Y Si O Y O O O O Y O Si Y O O O O Y Si O Y O O O O Y O Si Y O O O O Y Si O Y O O O O Y O Si Y O O O O Y Si O Y O O O O Y O Si Y O O O O Y Si O Y O O O O Y O Si Y O O O O Y Si O Y O O O O Y O Si Y O O O O Y Si O Y O O O O Y O Si Y O O O O Y Si O Y O O O O Y O Si Y O O O O Y Si O Y O O O O Y O Si Y O O O O Y Si O Y O O", "substrate_atoms": 168, "positions_from_the_learned_potential_A": [[1.65, 5.75, 7.86], [6.17, 2.38, 8.08], [0.05, 6.76, 7.29], [1.97, 8.83, 8.03], [5.02, 2.08, 8.81], [1.94, 2.26, 8.81], [5.51, 4.83, 8.84], [0.18, 8.19, 8.69], [3.59, 8.09, 8.91], [2.95, 4.79, 9.08], [5.4, 7.43, 9.55], [0.33, 0.56, 10.08], [0.76, 3.97, 10.58], [5.38, 1.22, 10.62], [1.96, 5.58, 10.7], [3.03, 7.26, 10.75], [3.5, 1.8, 11.1], [5.12, 4.17, 11.58], [0.97, 6.39, 12.23], [5.16, 6.83, 12.31], [1.71, 0.01, 12.31], [3.4, 3.42, 12.3], [6.82, 3.4, 12.32], [5.81, 0.39, 12.41], [1.69, 2.66, 13.06], [3.3, 5.09, 13.42], [3.81, 8.54, 14.0], [1.48, 5.68, 14.03], [4.91, 1.14, 14.03], [6.01, 2.82, 14.06], [6.52, 6.27, 14.64], [1.26, 8.7, 15.01], [3.98, 1.89, 15.64], [1.27, 2.27, 15.73], [4.7, 4.54, 15.73], [6.41, 7.95, 15.73], [2.98, 7.95, 15.73], [1.99, 4.93, 15.82], [4.7, 7.2, 16.46], [6.31, 0.55, 16.83], [6.82, 4.0, 17.41], [4.49, 1.14, 17.44], [1.06, 5.68, 17.44], [2.16, 7.36, 17.46], [2.67, 1.73, 18.04], [4.27, 4.16, 18.41], [0.12, 6.43, 19.05], [4.28, 6.82, 19.14], [0.84, -0.0, 19.14], [2.56, 3.41, 19.14], [5.99, 3.41, 19.14], [5.0, 0.39, 19.23], [0.85, 2.66, 19.86], [2.45, 5.09, 20.23], [2.96, 8.54, 20.81], [0.63, 5.68, 20.84], [4.06, 1.14, 20.84], [5.16, 2.82, 20.87], [5.68, 6.27, 21.45], [0.42, 8.7, 21.82], [3.12, 1.9, 22.44], [0.39, 2.23, 22.61], [3.86, 4.55, 22.63], [5.58, 7.95, 22.52], [2.15, 7.92, 22.53], [1.14, 4.85, 22.6], [3.87, 7.24, 23.28], [5.38, 0.52, 23.66], [5.99, 3.93, 24.31], [3.52, 1.05, 24.22], [0.18, 5.6, 24.23], [1.43, 7.18, 24.23], [1.69, 1.67, 24.87], [3.5, 3.85, 25.2], [5.98, 6.42, 25.64], [3.52, 6.85, 26.13], [6.65, 17.97, 26.14], [1.81, 3.34, 26.07], [5.15, 3.15, 26.1], [3.92, 0.17, 25.96], [0.07, 2.62, 26.95], [2.25, 4.9, 27.24], [4.59, 9.18, 28.52], [3.47, 1.43, 27.42], [1.65, 14.83, 7.86], [6.17, 11.47, 8.08], [0.05, 15.84, 7.29], [1.97, 17.92, 8.03], [5.02, 11.16, 8.81], [1.94, 11.35, 8.81], [5.51, 13.91, 8.84], [0.18, 17.27, 8.69], [3.59, 17.18, 8.91], [2.95, 13.88, 9.08], [5.4, 16.52, 9.55], [0.33, 9.64, 10.08], [0.76, 13.06, 10.58], [5.38, 10.31, 10.62], [1.96, 14.67, 10.7], [3.03, 16.34, 10.75], [3.5, 10.89, 11.1], [5.12, 13.26, 11.58], [0.97, 15.48, 12.23], [5.16, 15.92, 12.31], [1.71, 9.1, 12.31], [3.4, 12.5, 12.3], [6.82, 12.48, 12.32], [5.81, 9.47, 12.41], [1.69, 11.74, 13.06], [3.3, 14.18, 13.42], [3.81, 17.63, 14.0], [1.48, 14.77, 14.03], [4.91, 10.22, 14.03], [6.01, 11.91, 14.06], [6.52, 15.36, 14.64], [1.26, 17.79, 15.01], [3.98, 10.97, 15.64], [1.27, 11.36, 15.73], [4.7, 13.63, 15.73], [6.41, 17.04, 15.73], [2.98, 17.04, 15.73], [1.99, 14.02, 15.82], [4.7, 16.29, 16.46], [6.31, 9.63, 16.83], [6.82, 13.08, 17.41], [4.49, 10.22, 17.44], [1.06, 14.77, 17.44], [2.16, 16.45, 17.46], [2.67, 10.81, 18.04], [4.27, 13.25, 18.41], [0.12, 15.52, 19.05], [4.28, 15.9, 19.14], [0.84, 9.09, 19.14], [2.56, 12.5, 19.14], [5.99, 12.5, 19.14], [5.0, 9.47, 19.23], [0.85, 11.74, 19.86], [2.45, 14.18, 20.23], [2.96, 17.63, 20.81], [0.63, 14.77, 20.84], [4.06, 10.22, 20.84], [5.16, 11.91, 20.87], [5.68, 15.36, 21.45], [0.42, 17.79, 21.82], [3.14, 10.98, 22.43], [0.43, 11.42, 22.62], [3.75, 13.73, 22.58], [5.55, 17.05, 22.55], [2.14, 17.08, 22.58], [1.18, 14.12, 22.64], [3.84, 16.32, 23.28], [5.54, 9.65, 23.55], [5.86, 13.36, 23.93], [3.77, 10.28, 24.19], [0.13, 14.94, 24.16], [1.34, 16.52, 24.35], [1.99, 10.84, 24.83], [3.31, 13.42, 25.52], [5.85, 15.58, 25.59], [3.22, 15.73, 26.64], [0.25, 8.75, 25.84], [1.61, 12.46, 25.99], [5.11, 12.61, 25.68], [4.28, 9.5, 25.94], [6.74, 11.53, 25.88], [0.98, 13.89, 27.22], [1.87, 0.2, 28.15], [5.13, 10.66, 27.3], [5.51, 4.73, 48.71], [2.59, 17.94, 48.21], [0.49, 0.37, 47.79], [0.47, 16.25, 47.81], [5.15, 3.67, 47.57], [2.63, 15.74, 47.64], [4.86, 15.05, 47.41], [5.81, 2.15, 47.75], [5.54, 17.62, 46.79], [5.9, 4.39, 46.27], [1.26, 3.78, 46.76], [6.02, 16.05, 46.85], [3.59, 3.39, 47.05], [3.78, 0.84, 46.73], [1.53, 1.54, 46.34], [3.1, 16.9, 45.71], [6.56, 15.51, 45.41], [1.7, 3.81, 44.73], [4.05, 4.45, 44.6], [3.8, 1.72, 44.45], [2.86, 16.52, 44.16], [1.51, 1.57, 44.09], [6.26, 0.73, 43.97], [2.26, 15.03, 43.91], [5.66, 3.26, 43.52], [1.77, 17.57, 43.56], [6.51, 16.69, 43.45], [5.1, 1.74, 43.42], [4.22, 16.52, 43.22], [0.59, 4.75, 43.07], [2.91, 5.37, 42.84], [1.27, 2.7, 42.19], [4.7, 1.27, 41.92], [6.34, 16.78, 41.26], [4.02, 17.39, 41.04], [0.8, 5.63, 40.89], [1.67, 2.23, 40.69], [3.08, 5.46, 40.66], [5.21, 4.58, 40.55], [2.23, 0.71, 40.59], [2.32, 16.21, 40.02], [2.78, 3.25, 40.06], [4.9, 2.37, 39.95], [6.32, 5.6, 39.92], [0.33, 2.2, 39.72], [0.53, 17.69, 39.57], [5.08, 0.14, 39.35], [6.71, 15.64, 38.69], [6.71, 5.13, 38.42], [5.07, 2.46, 37.77], [0.53, 3.08, 37.54], [0.32, 0.4, 37.39], [6.32, 15.18, 37.19], [4.9, 0.23, 37.17], [2.77, 17.52, 37.06], [2.32, 4.56, 37.09], [2.23, 1.89, 36.53], [5.2, 16.2, 36.57], [3.08, 15.32, 36.45], [1.67, 0.36, 36.43], [0.79, 15.15, 36.22], [4.02, 3.38, 36.07], [6.34, 4.0, 35.85], [4.7, 1.32, 35.19], [1.27, 18.07, 34.93], [2.91, 15.4, 34.27], [0.59, 16.02, 34.05], [4.23, 4.26, 33.9], [5.16, 0.85, 33.72], [6.51, 4.09, 33.65], [1.8, 3.26, 33.58], [5.67, 17.48, 33.66], [5.7, 14.87, 33.18], [6.29, 1.86, 33.14], [1.57, 1.05, 33.0], [2.91, 4.24, 32.89], [3.85, 0.86, 32.73], [4.0, 16.34, 32.55], [1.73, 17.01, 32.38], [6.51, 5.24, 31.76], [3.27, 3.76, 31.4], [1.72, 1.18, 30.85], [4.04, 1.68, 30.59], [3.87, 17.32, 30.36], [6.21, 4.65, 30.26], [1.49, 17.21, 30.19], [6.28, 16.14, 30.51], [5.72, 3.08, 30.26], [5.98, 0.39, 29.46], [1.81, 15.08, 29.51], [2.89, 4.9, 29.34], [5.31, 17.06, 29.58], [0.79, 4.44, 29.55], [0.67, 2.16, 29.14], [2.99, 2.66, 28.9], [5.29, 16.24, 28.19], [2.08, 13.81, 48.71], [6.03, 8.85, 48.21], [3.92, 9.45, 47.79], [3.9, 7.16, 47.81], [1.72, 12.75, 47.57], [6.06, 6.65, 47.64], [1.42, 5.97, 47.41], [2.38, 11.24, 47.75], [2.11, 8.54, 46.79], [2.47, 13.48, 46.27], [4.69, 12.87, 46.76], [2.59, 6.96, 46.85], [0.16, 12.48, 47.05], [0.35, 9.93, 46.73], [4.96, 10.63, 46.34], [6.53, 7.81, 45.71], [3.13, 6.42, 45.41], [5.13, 12.9, 44.73], [0.62, 13.54, 44.6], [0.37, 10.81, 44.45], [6.29, 7.44, 44.16], [4.94, 10.65, 44.09], [2.83, 9.81, 43.97], [5.7, 5.94, 43.91], [2.23, 12.35, 43.52], [5.2, 8.48, 43.56], [3.08, 7.6, 43.45], [1.67, 10.82, 43.42], [0.79, 7.43, 43.22], [4.02, 13.84, 43.07], [6.34, 14.46, 42.84], [4.7, 11.78, 42.19], [1.27, 10.36, 41.92], [2.91, 7.69, 41.26], [0.59, 8.3, 41.04], [4.23, 14.72, 40.89], [5.1, 11.32, 40.69], [6.51, 14.54, 40.66], [1.78, 13.66, 40.55], [5.66, 9.79, 40.59], [5.75, 7.12, 40.02], [6.21, 12.34, 40.06], [1.47, 11.46, 39.95], [2.89, 14.68, 39.92], [3.76, 11.29, 39.72], [3.96, 8.61, 39.57], [1.64, 9.23, 39.35], [3.28, 6.55, 38.69], [3.28, 14.22, 38.42], [1.64, 11.55, 37.77], [3.96, 12.16, 37.54], [3.76, 9.49, 37.39], [2.88, 6.09, 37.19], [1.47, 9.31, 37.17], [6.21, 8.43, 37.06], [5.75, 13.65, 37.09], [5.66, 10.98, 36.53], [1.77, 7.11, 36.57], [6.51, 6.23, 36.45], [5.1, 9.45, 36.43], [4.22, 6.06, 36.22], [0.59, 12.47, 36.07], [2.91, 13.08, 35.85], [1.27, 10.41, 35.19], [4.7, 8.99, 34.93], [6.34, 6.32, 34.27], [4.02, 6.93, 34.05], [0.8, 13.35, 33.9], [1.71, 9.96, 33.69], [3.09, 13.22, 33.63], [5.23, 12.33, 33.58], [2.2, 8.41, 33.63], [2.35, 5.78, 32.97], [2.85, 10.98, 33.14], [5.0, 10.13, 33.08], [6.3, 13.38, 32.91], [0.4, 10.01, 32.7], [0.53, 7.23, 32.54], [5.11, 7.89, 32.4], [3.23, 14.36, 31.67], [6.55, 13.04, 31.35], [5.09, 10.27, 30.98], [0.36, 10.99, 30.56], [0.32, 8.0, 30.35], [2.81, 13.96, 30.14], [4.94, 7.87, 30.2], [2.79, 7.14, 29.97], [2.05, 12.5, 30.17], [2.1, 9.76, 29.84], [5.11, 5.63, 29.55], [6.43, 14.15, 29.03], [1.68, 8.21, 29.41], [4.15, 13.63, 29.27], [3.8, 11.22, 29.63], [6.01, 11.73, 28.78], [1.5, 8.06, 27.84]], "relaxed_positions_A": [[1.65, 5.75, 7.86], [6.17, 2.38, 8.08], [0.05, 6.76, 7.29], [1.97, 8.83, 8.03], [5.02, 2.08, 8.81], [1.94, 2.26, 8.81], [5.51, 4.83, 8.84], [0.18, 8.19, 8.69], [3.59, 8.09, 8.91], [2.95, 4.79, 9.08], [5.4, 7.43, 9.55], [0.33, 0.56, 10.08], [0.76, 3.97, 10.58], [5.38, 1.22, 10.62], [1.96, 5.58, 10.7], [3.03, 7.26, 10.75], [3.5, 1.8, 11.1], [5.12, 4.17, 11.58], [0.97, 6.39, 12.23], [5.16, 6.83, 12.31], [1.71, 0.01, 12.31], [3.4, 3.42, 12.3], [6.82, 3.4, 12.32], [5.81, 0.39, 12.41], [1.69, 2.66, 13.06], [3.3, 5.09, 13.42], [3.81, 8.54, 14.0], [1.48, 5.68, 14.03], [4.91, 1.14, 14.03], [6.01, 2.82, 14.06], [6.52, 6.27, 14.64], [1.26, 8.7, 15.01], [3.98, 1.89, 15.64], [1.27, 2.27, 15.73], [4.7, 4.54, 15.73], [6.41, 7.95, 15.73], [2.98, 7.95, 15.73], [1.99, 4.93, 15.82], [4.7, 7.2, 16.46], [6.31, 0.55, 16.83], [6.82, 4.0, 17.41], [4.49, 1.14, 17.44], [1.06, 5.68, 17.44], [2.16, 7.36, 17.46], [2.67, 1.73, 18.04], [4.27, 4.16, 18.41], [0.12, 6.43, 19.05], [4.28, 6.82, 19.14], [0.84, 0.0, 19.14], [2.56, 3.41, 19.14], [5.99, 3.41, 19.14], [5.0, 0.39, 19.23], [0.85, 2.66, 19.86], [2.45, 5.09, 20.23], [2.96, 8.54, 20.81], [0.63, 5.68, 20.84], [4.06, 1.14, 20.84], [5.16, 2.82, 20.87], [5.68, 6.27, 21.45], [0.42, 8.7, 21.82], [3.13, 1.89, 22.44], [0.4, 2.22, 22.58], [3.86, 4.53, 22.6], [5.58, 7.96, 22.5], [2.16, 7.89, 22.51], [1.14, 4.83, 22.58], [3.89, 7.23, 23.26], [5.39, 0.52, 23.66], [5.99, 3.91, 24.26], [3.54, 1.05, 24.22], [0.18, 5.56, 24.2], [1.51, 7.06, 24.2], [1.72, 1.7, 24.86], [3.52, 3.91, 25.2], [6.04, 6.4, 25.62], [3.57, 6.86, 26.11], [6.68, 18.01, 26.12], [1.82, 3.37, 26.04], [5.16, 3.15, 26.07], [3.95, 0.16, 25.96], [0.07, 2.61, 26.89], [2.22, 4.93, 27.2], [4.45, 9.38, 28.45], [3.5, 1.44, 27.41], [1.65, 14.83, 7.86], [6.17, 11.47, 8.08], [0.05, 15.84, 7.29], [1.97, 17.92, 8.03], [5.02, 11.16, 8.81], [1.94, 11.35, 8.81], [5.51, 13.91, 8.84], [0.18, 17.27, 8.69], [3.59, 17.18, 8.91], [2.95, 13.88, 9.08], [5.4, 16.52, 9.55], [0.33, 9.64, 10.08], [0.76, 13.06, 10.58], [5.38, 10.31, 10.62], [1.96, 14.67, 10.7], [3.03, 16.34, 10.75], [3.5, 10.89, 11.1], [5.12, 13.26, 11.58], [0.97, 15.48, 12.23], [5.16, 15.92, 12.31], [1.71, 9.1, 12.31], [3.4, 12.5, 12.3], [6.82, 12.48, 12.32], [5.81, 9.47, 12.41], [1.69, 11.74, 13.06], [3.3, 14.18, 13.42], [3.81, 17.63, 14.0], [1.48, 14.77, 14.03], [4.91, 10.22, 14.03], [6.01, 11.91, 14.06], [6.52, 15.36, 14.64], [1.26, 17.79, 15.01], [3.98, 10.97, 15.64], [1.27, 11.36, 15.73], [4.7, 13.63, 15.73], [6.41, 17.04, 15.73], [2.98, 17.04, 15.73], [1.99, 14.02, 15.82], [4.7, 16.29, 16.46], [6.31, 9.63, 16.83], [6.82, 13.08, 17.41], [4.49, 10.22, 17.44], [1.06, 14.77, 17.44], [2.16, 16.45, 17.46], [2.67, 10.81, 18.04], [4.27, 13.25, 18.41], [0.12, 15.52, 19.05], [4.28, 15.9, 19.14], [0.84, 9.09, 19.14], [2.56, 12.5, 19.14], [5.99, 12.5, 19.14], [5.0, 9.47, 19.23], [0.85, 11.74, 19.86], [2.45, 14.18, 20.23], [2.96, 17.63, 20.81], [0.63, 14.77, 20.84], [4.06, 10.22, 20.84], [5.16, 11.91, 20.87], [5.68, 15.36, 21.45], [0.42, 17.79, 21.82], [3.14, 10.97, 22.45], [0.45, 11.42, 22.54], [3.74, 13.73, 22.53], [5.55, 17.05, 22.54], [2.13, 17.05, 22.57], [1.15, 14.09, 22.64], [3.84, 16.31, 23.27], [5.54, 9.69, 23.48], [5.85, 13.26, 23.98], [3.82, 10.3, 24.22], [0.1, 14.86, 24.18], [1.3, 16.45, 24.32], [2.02, 10.9, 24.9], [3.14, 13.56, 25.49], [5.91, 15.48, 25.65], [3.16, 15.87, 26.73], [0.34, 8.76, 25.59], [1.51, 12.51, 26.01], [4.91, 12.72, 25.72], [4.52, 9.46, 25.9], [6.57, 11.6, 25.98], [0.87, 13.96, 27.16], [1.84, 0.19, 28.09], [5.43, 10.57, 27.31], [5.49, 4.77, 48.66], [2.57, 17.98, 48.16], [0.46, 0.41, 47.74], [0.44, 16.3, 47.76], [5.12, 3.71, 47.52], [2.6, 15.79, 47.59], [4.83, 15.1, 47.36], [5.79, 2.2, 47.7], [5.52, 17.67, 46.74], [5.88, 4.44, 46.22], [1.24, 3.83, 46.71], [6.0, 16.09, 46.8], [3.57, 3.44, 47.01], [3.76, 0.89, 46.68], [1.51, 1.59, 46.3], [3.08, 16.94, 45.66], [6.54, 15.56, 45.37], [1.68, 3.85, 44.69], [4.03, 4.5, 44.55], [3.77, 1.77, 44.4], [2.84, 16.57, 44.11], [1.49, 1.61, 44.04], [6.24, 0.77, 43.92], [2.24, 15.07, 43.87], [5.64, 3.31, 43.47], [1.75, 17.61, 43.51], [6.49, 16.74, 43.4], [5.07, 1.78, 43.37], [4.2, 16.56, 43.17], [0.57, 4.8, 43.02], [2.88, 5.41, 42.8], [1.25, 2.74, 42.14], [4.68, 1.32, 41.87], [6.32, 16.82, 41.22], [4.0, 17.44, 40.99], [0.77, 5.68, 40.84], [1.64, 2.28, 40.64], [3.06, 5.5, 40.61], [5.19, 4.62, 40.51], [2.21, 0.75, 40.54], [2.3, 16.25, 39.97], [2.76, 3.3, 40.02], [4.88, 2.42, 39.9], [6.3, 5.64, 39.88], [0.31, 2.25, 39.67], [0.51, 17.74, 39.52], [5.05, 0.18, 39.3], [6.69, 15.69, 38.64], [6.69, 5.17, 38.37], [5.05, 2.51, 37.72], [0.5, 3.12, 37.49], [0.3, 0.44, 37.34], [6.29, 15.22, 37.14], [4.88, 0.27, 37.12], [2.75, 17.57, 37.01], [2.3, 4.61, 37.04], [2.21, 1.94, 36.48], [5.18, 16.24, 36.52], [3.06, 15.36, 36.41], [1.64, 0.41, 36.38], [0.77, 15.19, 36.18], [4.0, 3.42, 36.03], [6.31, 4.04, 35.8], [4.68, 1.37, 35.15], [1.25, 18.12, 34.88], [2.89, 15.45, 34.22], [0.57, 16.06, 34.0], [4.2, 4.31, 33.85], [5.13, 0.9, 33.67], [6.48, 4.13, 33.62], [1.77, 3.31, 33.51], [5.66, 17.54, 33.6], [5.67, 14.91, 33.14], [6.25, 1.91, 33.06], [1.53, 1.09, 32.97], [2.89, 4.29, 32.84], [3.81, 0.9, 32.7], [3.97, 16.4, 32.53], [1.71, 17.06, 32.33], [6.5, 5.29, 31.7], [3.27, 3.81, 31.35], [1.72, 1.23, 30.81], [4.04, 1.73, 30.57], [3.88, 17.37, 30.32], [6.21, 4.71, 30.21], [1.49, 17.27, 30.16], [6.3, 16.17, 30.46], [5.7, 3.15, 30.17], [6.01, 0.43, 29.44], [1.85, 15.14, 29.41], [2.91, 4.92, 29.34], [5.32, 17.11, 29.55], [0.79, 4.5, 29.5], [0.67, 2.19, 29.11], [2.98, 2.69, 28.87], [5.3, 16.29, 28.15], [2.06, 13.86, 48.66], [6.0, 8.9, 48.16], [3.9, 9.5, 47.74], [3.87, 7.21, 47.76], [1.69, 12.8, 47.52], [6.03, 6.7, 47.59], [1.4, 6.01, 47.36], [2.36, 11.28, 47.7], [2.09, 8.58, 46.74], [2.45, 13.53, 46.22], [4.67, 12.92, 46.71], [2.57, 7.0, 46.8], [0.14, 12.53, 47.01], [0.33, 9.98, 46.68], [4.94, 10.67, 46.3], [6.51, 7.86, 45.66], [3.11, 6.47, 45.37], [5.11, 12.94, 44.69], [0.59, 13.58, 44.55], [0.34, 10.86, 44.4], [6.27, 7.48, 44.11], [4.92, 10.7, 44.04], [2.8, 9.86, 43.92], [5.67, 5.99, 43.87], [2.21, 12.4, 43.47], [5.18, 8.53, 43.51], [3.06, 7.65, 43.4], [1.64, 10.87, 43.37], [0.77, 7.48, 43.17], [4.0, 13.88, 43.02], [6.31, 14.5, 42.8], [4.68, 11.83, 42.14], [1.25, 10.4, 41.87], [2.89, 7.74, 41.22], [0.57, 8.35, 40.99], [4.2, 14.77, 40.84], [5.08, 11.36, 40.64], [6.49, 14.59, 40.61], [1.76, 13.71, 40.51], [5.64, 9.84, 40.54], [5.73, 7.17, 39.97], [6.19, 12.38, 40.02], [1.45, 11.51, 39.9], [2.86, 14.73, 39.88], [3.74, 11.33, 39.67], [3.94, 8.65, 39.52], [1.62, 9.27, 39.3], [3.26, 6.6, 38.64], [3.26, 14.26, 38.37], [1.62, 11.6, 37.72], [3.94, 12.21, 37.49], [3.73, 9.53, 37.34], [2.86, 6.13, 37.14], [1.45, 9.36, 37.12], [6.18, 8.48, 37.01], [5.73, 13.7, 37.04], [5.64, 11.02, 36.48], [1.75, 7.15, 36.52], [6.49, 6.28, 36.41], [5.07, 9.5, 36.38], [4.2, 6.1, 36.18], [0.57, 12.51, 36.03], [2.88, 13.13, 35.8], [1.25, 10.46, 35.15], [4.68, 9.03, 34.88], [6.32, 6.36, 34.22], [4.0, 6.98, 34.0], [0.77, 13.39, 33.85], [1.67, 10.0, 33.65], [3.07, 13.27, 33.61], [5.2, 12.35, 33.48], [2.2, 8.46, 33.56], [2.34, 5.84, 32.88], [2.79, 11.04, 33.04], [4.93, 10.16, 33.04], [6.28, 13.42, 32.87], [0.34, 10.01, 32.69], [0.5, 7.28, 32.51], [5.07, 7.92, 32.32], [3.24, 14.42, 31.61], [6.56, 13.11, 31.3], [5.12, 10.28, 30.92], [0.42, 11.03, 30.62], [0.32, 8.06, 30.27], [2.83, 14.02, 30.09], [4.93, 7.96, 30.15], [2.81, 7.2, 29.74], [2.07, 12.56, 30.1], [2.14, 9.81, 29.85], [5.12, 5.71, 29.5], [6.44, 14.21, 29.1], [1.66, 8.31, 29.32], [4.18, 13.67, 29.22], [3.84, 11.28, 29.59], [6.12, 11.72, 28.8], [1.4, 8.28, 27.75]], "largest_force_eV_per_A": 0.07}, "notes_on_the_results": {"warnings": ["The slab of BaAu₂O₄ carries a field, by which its levels are put 0.18 eV higher at the interface than in its middle. The values are less sure for that.", "Alone, the slab of BaAu₂O₄ has states deep in its gap, as a face that isn't fully reconstructed does. Its bare levels, the dipole and the work may therefore be far from a real surface's, and so may the line-up where the crystals hardly bond.", "The joined cell has next to no gap in r²SCAN, so the offsets depend on how the states there are filled.", "The joined cell has rearranged, moving an atom of O in BaAu₂O₄ by 2.6 Å, and another search could end elsewhere.", "Alone, the slab of BaAu₂O₄ has rearranged, moving an atom of O by 3.3 Å. Its bare levels are that slab's, and the work is measured against it."]}, "run_times": ["structure search with the learned potential PET-MAD and D3 (360 atoms): 1,785 s on 16 vCPUs (AMD EPYC).", "r²SCAN+rVV10 potentials and edges of a bulk crystal in our DFT code, 2 runs (14 to 32 atoms): 7 to 22 s each on 16 vCPUs (AMD EPYC, Intel Xeon).", "HSE06 band edges of a bulk crystal in our DFT code (14 atoms): 18 s on 16 vCPUs (Intel Xeon).", "HSE06 band edges of a bulk crystal in our DFT code (32 atoms): 7 s on 60 vCPUs (AMD EPYC).", "r²SCAN+rVV10 relaxation of a slab in our DFT code, 3 runs (168 to 360 atoms): 366 to 4,399 s each on 16 vCPUs (Intel Xeon).", "r²SCAN+rVV10 single point of a slab in our DFT code (360 atoms): 624 s on 60 vCPUs (Intel Xeon).", "r²SCAN+rVV10 single point of a slab in our DFT code, 2 runs (168 to 192 atoms): 217 to 340 s each on 16 vCPUs (Intel Xeon)."]}